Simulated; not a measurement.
{"reaction": "Hf(CH3)2Cp2 + Si(NH2)4 → Hf(CH3)2(NH2)Cp + Si(NH2)3(cyclo[CHCHCHCHCH])", "site": "Si(NH2)4 stands for an amino group. The surface is silicon nitride.", "what": "Exchange. It breaks Hf–C and Si–N, and makes Hf–N and Si–C.", "abbreviations": {"Cp": "cyclopentadienyl, C5H5"}, "about": "In area-selective deposition, unwanted growth often starts at a few sites or flaws of the surface that should stay bare. This is one first reaction at such a site, of a precursor, a fragment of one, an inhibitor, a co-reactant or a by-product. The second reactant is a small molecule that stands for one site of a surface, and its other groups only cap the bonds that would go on into the solid. It's free in the gas, so it lacks the solid's stiffness, crowding and neighbouring sites, and a cap that bends round and binds can set a value or a trend. Each molecule is taken as a monomer, though some dimerise, as many of Al's do. The entropies and rates are those of two free molecules, so they don't give a chance of sticking to a surface. The reaction was listed by rule, so the same pair may react faster in another way, and its molecules may never have been made. A complex may be held by a cap, and needn't be the lowest. Formulas show which atoms were joined at the start, and no multiple bonds.", "method": {"program": "PySCF 2.15.1, in Gaussian basis sets with density fitting. Elements beyond Kr have scalar-relativistic core potentials, and lighter ones no relativity.", "search": "The learned potential OrbMol-v2 searched each molecule's shapes, conformers and spins. It sought the path from random guesses with the bonds half made, and by drawing the free molecules together, and followed each saddle down on both sides. Isomers of one complex are taken to interconvert freely.", "structures": "The lowest few forms of each molecule and the lowest path's saddles were relaxed in ωB97X-D3(BJ), in def2-TZVP with def2-SVP on C and H. So were that path's intermediates, and the reactants' complex and the deepest one where the potential binds them by over 34 kJ/mol, in one whole spin. That functional also gave the harmonic vibrations (by finite differences), the dipoles, the Mayer bond orders and the Hirshfeld charges, whose free atoms are spherical, spin-restricted Hartree–Fock ones.", "energies": "Single points on those structures in def2-TZVPD, with no counterpoise correction. ωB97M-V is the main method, and each molecule has the spin that is lowest in it. Open shells are unrestricted, and so is a singlet saddle, pair's complex or molecule with a partly filled d shell, where ωB97X-D3(BJ) finds that lower. Those states were tested for stability only in that functional, from which the others start. The d⁰ molecules of Cr, Ru and Os were tested too, unless a doubt says otherwise, but are taken as open shells only where all four functionals prefer that by 8 kJ/mol or more, since exact exchange favours it. Other singlet molecules are restricted and untested. r²SCAN has no exact exchange, and usually puts barriers too low. Spin–orbit coupling is left out, but for the levels of free O, OH and halogen atoms, which are from separate first-order PBE0 runs in our DFT code.", "thermal_terms": "Ideal gases at 1 bar, of rigid rotors with unscaled harmonic vibrations, each in one conformer. The entropy of modes under about 100 cm⁻¹ is damped by Grimme's formula. All the methods share these terms.", "rates": "Transition-state theory from the free reactants over each saddle, with Eckart's tunnelling. That is in series with their meeting, as hard spheres 5 Å across, and with the products' parting, by detailed balance with such a meeting (or for a single product, with its falling apart at kT/h). They're forward rates, in the limit of high pressure, with any complex in a steady state. An error of 10 kJ/mol changes one eightfold at 300 °C. The shared entropies' error can be tenfold too, and isn't in the spread."}, "known_errors": ["Against measurements on small molecules, ωB97M-V missed three of our five marks. Its reaction enthalpies are off by 7 kJ/mol on average (8%) in 27 cases with no transition metal, which passed, and by 20 (24%) in 14 with one, which missed. Its 16 rates of abstraction are off threefold on average, which passed. Its 12 other rates are off twentyfold, and their changes between like cases by 106%, which missed. The worst are its only two of transition metals: Ti(NMe2)4 with NH3 is ten million times too slow, for no known reason, and Fe(CO)4 with H2, which changes spin, 20,000 times too fast. Its 20 activation energies are off by 7 kJ/mol (42%), which missed. In that order CCSD(T), which lacks that Ti case, is off by 6%, 16%, elevenfold, eightfold and 21%. Four more cases have no calculated rate. Nearly all the rates are of silanes and germanes, and none is of Mo, W, Ru, Rh or Ir, nor of an exchange between centres, a silylation, an addition to an oxo or a transfer of O.", "In 47 random cases with a rate, most of them small, a separate search from other random starts gave one over ten times higher in 1 (2%), by 300,000 times, and over ten times lower in 2.", "DFT refines only the potential's lowest saddle for a stage, unless that fails. ", "No site's model was checked against a measurement on a surface. So a small difference between two sites may be chance."], "molecules": {"Hf(CH3)2Cp2": {"spin": "singlet", "reacting_bonds": ["Hf–C 2.50 Å, order 0.35; summed over that group's 5 donor atoms, 1.67"], "charges_e": ["Hf +0.53"], "dipole_D": 1.9, "symmetry_number": 2}, "Si(NH2)4": {"spin": "singlet", "reacting_bonds": ["Si–N 1.72 Å, order 1.18"], "charges_e": ["Si +0.46"], "dipole_D": 0.01, "symmetry_number": 4}, "Hf(CH3)2(NH2)Cp": {"spin": "singlet", "reacting_bonds": ["Hf–N 2.04 Å, order 1.13"], "charges_e": ["Hf +0.65"], "dipole_D": 1.53, "symmetry_number": 1}, "Si(NH2)3(cyclo[CHCHCHCHCH])": {"spin": "singlet", "reacting_bonds": ["Si–C 1.91 Å, order 0.92"], "charges_e": ["Si +0.45"], "dipole_D": 1.3, "symmetry_number": 1}}, "reaction_enthalpy_at_298_K_kJ_mol": {"ωB97M-V": 140.6, "PW6B95-D3(BJ)": 150.7, "PBE0-D3(BJ)": 134.1, "r²SCAN-D4": 131.1, "range": "19.6 kJ/mol, 14% of their mean size", "signs": "agree"}, "of_which_zero_point_kJ_mol": -15.5, "reaction_entropy_at_298_K_J_mol_K": 69.7, "ωB97M-V_reaction_free_energy_at_1_bar_kJ_mol": {"100 °C": 115.1, "200 °C": 108.8, "300 °C": 102.4, "400 °C": 96.0}, "paths": [{"whole_spin": "singlet", "tries": 248, "path": "The lowest found. A lower one may exist.", "stages": [{"imaginary_mode_cm-1": "124i", "enthalpy_over_the_free_reactants_at_298_K_kJ_mol": {"ωB97M-V": 136.5, "PW6B95-D3(BJ)": 130.6, "PBE0-D3(BJ)": 127.6, "r²SCAN-D4": 130.3, "range": "8.9 kJ/mol, 7% of their mean size", "signs": "agree"}, "of_which_zero_point_kJ_mol": 7.2, "entropy_at_298_K_J_mol_K": -193.9, "parting": ["Hf–C 2.88 Å, order 0.27", "Si–N 1.79 Å, order 0.94"], "forming": ["Hf–N 2.34 Å, order 0.50", "Si–C 2.36 Å, order 0.45"], "other_bonds_between_the_two": ["Hf–N 2.35 Å, order 0.44"], "charge_on_the_first_reactants_atoms_e": -0.16, "structure_Å": "Hf 0.00 0.00 0.00; C 1.97 -0.11 1.09; H 2.24 0.84 1.58; H 1.95 -0.89 1.87; H 2.81 -0.36 0.41; C -1.53 0.04 1.68; H -2.07 -0.88 1.92; H -0.90 0.28 2.57; H -2.28 0.85 1.62; C 0.82 -2.35 -0.47; H 1.78 -2.66 -0.07; C 0.59 -1.74 -1.72; H 1.36 -1.50 -2.46; C -0.80 -1.50 -1.85; H -1.30 -1.04 -2.70; C -1.43 -1.96 -0.67; H -2.49 -1.89 -0.45; C -0.43 -2.47 0.19; H -0.59 -2.87 1.19; C -2.79 2.76 -0.72; H -2.92 2.95 0.35; C -1.82 1.82 -1.30; H -1.94 0.81 -0.85; C -2.10 1.86 -2.74; H -1.62 1.24 -3.51; C -3.04 2.82 -2.99; H -3.40 3.13 -3.98; C -3.47 3.39 -1.73; H -4.21 4.18 -1.60; N 1.98 3.34 -0.67; H 2.54 3.60 -1.47; H 2.10 4.06 0.04; Si 0.30 2.82 -1.00; N 0.81 1.29 -1.78; H 1.81 1.20 -1.88; H 0.35 1.07 -2.65; N -0.31 4.19 -1.79; H -1.25 4.28 -2.12; H 0.26 5.01 -1.89; N 0.02 2.26 0.67; H 0.77 2.46 1.32; H -0.87 2.47 1.09"}], "lowest_complexes_found": [{"what": "the products' complex", "enthalpy_over_the_free_reactants_at_298_K_kJ_mol": {"ωB97M-V": 95.7, "PW6B95-D3(BJ)": 102.3, "PBE0-D3(BJ)": 91.0, "r²SCAN-D4": 91.8, "range": "11.3 kJ/mol, 12% of their mean size", "signs": "agree"}, "entropy_at_298_K_J_mol_K": -154.4, "parting": ["Hf–C 4.30 Å, order 0.00", "Si–N 3.40 Å, order 0.00"], "forming": ["Hf–N 2.08 Å, order 1.04", "Si–C 1.90 Å, order 0.96"], "other_bonds_between_the_two": ["Hf–N 2.47 Å, order 0.35"], "charge_on_the_first_reactants_atoms_e": -0.08}]}], "rates": {"°C": [100, 200, 300, 400], "log10_rate_constant_cm3_per_molecule_and_s": {"ωB97M-V": [-35.8, -31.7, -29.0, -27.1], "PW6B95-D3(BJ)": [-35.0, -31.0, -28.5, -26.7], "PBE0-D3(BJ)": [-34.5, -30.7, -28.2, -26.4], "r²SCAN-D4": [-34.9, -31.0, -28.5, -26.7], "range": [1.3, 1.0, 0.8, 0.7]}, "ωB97M-V_log10_chance_per_collision": [-26.2, -22.2, -19.5, -17.7], "ωB97M-V_limited_at_300_°C_by": "a saddle", "ωB97M-V_tunnelling_factor_at_the_highest_saddle": [1.0, 1.0, 1.0, 1.0]}, "doubts": ["Some of these results are doubtful; see the notes after them."], "notes_on_the_results": {"doubts": ["The highest saddle is also held by another of the model's groups (Hf–N 2.35 Å, order 0.44). Unless that is a neighbouring group of the site itself, a surface may not offer it, so the saddle may lie too low.", "DFT didn't confirm the potential's lowest saddle for a stage of the singlet path, so the one given is from its next, which was up to 39 kJ/mol higher."]}, "run_times": ["search over shapes, conformers and spins, with the learned potential OrbMol-v2 (29 atoms): 193 s on 16 vCPUs (AMD EPYC).", "ωB97X-D3(BJ) relaxations and vibrations, and single points in four functionals, in PySCF, 4 runs (13 to 29 atoms): 249 to 4,411 s each on 8 vCPUs (AMD EPYC, Intel Xeon).", "search over shapes, conformers and spins, with the learned potential OrbMol-v2, 3 runs (13 to 22 atoms): 44 to 146 s each on 4 vCPUs (AMD EPYC).", "search for a reaction's path, with the learned potential OrbMol-v2, 2 runs (42 atoms): 4,909 to 8,350 s each on 16 vCPUs (AMD EPYC).", "ωB97X-D3(BJ) saddle search and vibrations, and single points in four functionals, in PySCF (42 atoms): 52,914 s on 32 vCPUs (Intel Xeon).", "ωB97X-D3(BJ) relaxation of a complex, its vibrations, and single points in four functionals, in PySCF (42 atoms): 8,904 s on 32 vCPUs (AMD EPYC)."]}